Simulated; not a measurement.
{"formula": "GdOAt", "space_group": "P4/nmm", "property": "Bader charges", "method": {"name": "r²SCAN+rVV10, with Bader's analysis of the density", "program": "our DFT code", "known_error": "In our tests on over 100 crystals, our DFT code's and VASP's mean charges of an element differed by 0.01 e in the median, and by about 0.3 e at most, in perchlorates, where our DFT code's match a calculation with all the electrons."}, "notes": ["A Bader charge is not an oxidation state: in a salt it's usually smaller, and in an alloy it also counts how the atoms share the space.", "Our own script averages the atoms' charges, and gives any maximum of the density on a bond between two like atoms of a non-metal or metalloid to those atoms.", "The values leave out spin–orbit coupling.", "The remaining notes are on the crystal's structure and ground state.", "Nearly all the compounds of At from which the hull is built are copies of like elements' compounds, so a missing competing phase is likelier than usual.", "Spin–orbit coupling, left out unless a result names it, is strong in At. In our r²SCAN tests it raised four astatides' formation energies by 0.2 eV per At atom, lowered KAtF₄'s by as much, and narrowed the astatides' gaps by up to 0.9 eV.", "The gap in r²SCAN+rVV10 is typically 20 to 30% too narrow, by our tests.", "With spin–orbit coupling a gap in r²SCAN+rVV10 is usually too narrow, so it needn't be nearer the real one than the gap without.", "r²SCAN+rVV10 can choose the wrong magnetic order, or give one to a crystal that really has none."], "values": {"mean_charges_e": {"Gd": 2.05, "O": -1.37, "At": -0.67}, "mean_basin_volumes_Å3": {"Gd": 16.1, "O": 12.9, "At": 47.0}}, "structure": {"origin_choice": 2, "cell": {"a": 4.003, "c": 9.485}, "sites": [["Gd", "2c", 0.25, 0.25, 0.116], ["O", "2a", 0.75, 0.25, 0], ["At", "2c", 0.25, 0.25, 0.6743]], "relaxed_in": "r²SCAN+rVV10", "starting_structure": "a guess, made by putting other elements into another crystal's structure, with its cell estimated from like compounds, by learned potentials and a fit to DFT's volumes"}, "ground_state": {"method": "r²SCAN+rVV10", "program": "our DFT code", "energy_above_hull_meV_per_atom": 0, "magnetic_order": "antiferromagnetic"}, "run_times": {"this_property": ["Our DFT code, r²SCAN+rVV10 single point with Bader charges (6 atoms, 256 k-points, spin-polarised): 82 s on 4 vCPUs (Intel Xeon)."]}}